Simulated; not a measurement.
{"series": "Adsorption of SiH3(NSi2H6) on bixbyite In₂O₃(111)", "what_changes": "how the surface is ended", "about": "These values are gathered from the members' own records, and the series may have further members that aren't given here. A pair of members is compared in the methods that have both. The methods disagree on it if two put it in opposite orders, each by more than any stated margin, and it's otherwise too close to tell if one is within that margin. Signs are counted likewise. A percentage is null where the mean size is within the margin. Agreement between methods doesn't show that they're right.", "quantities": [{"quantity": "adsorption energy, in eV", "methods_and_checks": ["Plane-wave PAW DFT, with one adsorbate in a periodic slab's cell. A learned potential proposed the poses, r²SCAN+rVV10 relaxed the best, and the other functionals took its lowest structure, which they relaxed again on metals and left as it was elsewhere, so another form may be lower in them. Each value is for the lowest structure found in which the adsorbate stays whole, counted from the clean slab and the free adsorbate, and is negative for binding. A member that reacted in every start, or in effect in its lowest structure, is missing. Reactions weren't searched for and no barrier was calculated, so a member with no remark on a lower product may be only metastable too. Members can also differ in their cell, as each one's coverage shows, and unlike surfaces in their slab's thickness and in how fully they're ended."], "members": [{"member": "bare bixbyite In₂O₃(111)", "note": "0.6 per nm²; Si bonded to the surface's O at 1.83 Å; the search also met a lower product of a reaction, at -3.06 eV in r²SCAN+rVV10; that product may have a partly filled band, so its energy may depend more than usual on the coverage; its class is unchecked against measurements; its own record has a doubt", "r²SCAN+rVV10": -1.42, "rev-vdW-DF2": -1.0, "RPBE-D3": -0.73, "HSE06-D3": -1.62, "ωB97M-V": -1.47}, {"member": "fluorinated bixbyite In₂O₃(111), with 3.4 bridging F per nm²", "note": "0.6 per nm²; Si bonded to the surface's F at 1.78 Å, with 1 In–F bond of the slab opened; the search also met a lower product of a reaction, at -2.21 eV in r²SCAN+rVV10; that product may have a partly filled band, so its energy may depend more than usual on the coverage; its class is unchecked against measurements; its own record has a doubt", "r²SCAN+rVV10": -1.25, "rev-vdW-DF2": -0.83, "RPBE-D3": -0.6, "HSE06-D3": -1.44, "ωB97M-V": -1.23}, {"member": "hydroxylated bixbyite In₂O₃(111), with 3.4 bridging OH per nm²", "note": "0.6 per nm²; Si bonded to the surface's O at 1.72 Å, with 1 In–O bond of the slab opened; the search also met a lower product of a reaction, at -2.24 eV in r²SCAN+rVV10; that product may have a partly filled band, so its energy may depend more than usual on the coverage; its class is unchecked against measurements; its own record has a doubt", "r²SCAN+rVV10": -1.5, "rev-vdW-DF2": -0.92, "RPBE-D3": -0.62, "HSE06-D3": -1.77, "ωB97M-V": -1.41}], "agreement": {"margin": 0.05, "all methods": {"on_each_member's_sign": {"agree": 3, "disagree": 0}, "on_each_pair's_order": {"agree": 1, "disagree": 1, "too_close_to_tell": 1}}, "rev-vdW-DF2 against r²SCAN+rVV10": {"on_each_member's_sign": {"agree": 3, "disagree": 0}, "on_each_pair's_order": {"agree": 2, "disagree": 1}, "mean_difference": 0.473, "mean_absolute_difference_as_percent_of_the_mean_size": 34.1, "mean_absolute_difference_in_changes_between_members_as_percent_of_their_mean_size": 64.0}, "RPBE-D3 against r²SCAN+rVV10": {"on_each_member's_sign": {"agree": 3, "disagree": 0}, "on_each_pair's_order": {"agree": 1, "disagree": 1, "too_close_to_tell": 1}, "mean_difference": 0.74, "mean_absolute_difference_as_percent_of_the_mean_size": 53.2, "mean_absolute_difference_in_changes_between_members_as_percent_of_their_mean_size": 92.0}, "HSE06-D3 against r²SCAN+rVV10": {"on_each_member's_sign": {"agree": 3, "disagree": 0}, "on_each_pair's_order": {"agree": 3, "disagree": 0}, "mean_difference": -0.22, "mean_absolute_difference_as_percent_of_the_mean_size": 15.8, "mean_absolute_difference_in_changes_between_members_as_percent_of_their_mean_size": 32.0}, "ωB97M-V against r²SCAN+rVV10": {"on_each_member's_sign": {"agree": 3, "disagree": 0}, "on_each_pair's_order": {"agree": 2, "disagree": 1}, "mean_difference": 0.02, "mean_absolute_difference_as_percent_of_the_mean_size": 3.8, "mean_absolute_difference_in_changes_between_members_as_percent_of_their_mean_size": 56.0}}}]}